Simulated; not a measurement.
{"reaction": "Hf(CH3O)3Cp + HOSiH2OSiH2OH → Hf(OSiH2OSiH2OH)(CH3O)3 + CpH", "site": "HOSiH2OSiH2OH stands for a pair of neighbouring silanols. The surface is silica.", "what": "Exchange. It breaks Hf–C and H–O, and makes Hf–O and H–C.", "abbreviations": {"CpH": "cyclopentadiene, C5H6", "Cp": "cyclopentadienyl, C5H5"}, "about": "In area-selective deposition, unwanted growth often starts at a few sites or flaws of the surface that should stay bare. This is one first reaction at such a site, of a precursor, a fragment of one, an inhibitor, a co-reactant or a by-product. The second reactant is a small molecule that stands for one site of a surface, and its other groups only cap the bonds that would go on into the solid. It's free in the gas, so it lacks the solid's stiffness, crowding and neighbouring sites, and a cap that bends round and binds can set a value or a trend. Each molecule is taken as a monomer, though some dimerise, as many of Al's do. The entropies and rates are those of two free molecules, so they don't give a chance of sticking to a surface. The reaction was listed by rule, so the same pair may react faster in another way, and its molecules may never have been made. A complex may be held by a cap, and needn't be the lowest. Formulas show which atoms were joined at the start, and no multiple bonds.", "method": {"program": "PySCF 2.15.1, in Gaussian basis sets with density fitting. Elements beyond Kr have scalar-relativistic core potentials, and lighter ones no relativity.", "search": "The learned potential OrbMol-v2 searched each molecule's shapes, conformers and spins. It sought the path from random guesses with the bonds half made, and by drawing the free molecules together, and followed each saddle down on both sides. Isomers of one complex are taken to interconvert freely.", "structures": "The lowest few forms of each molecule and the lowest path's saddles were relaxed in ωB97X-D3(BJ), in def2-TZVP with def2-SVP on C and H. So were that path's intermediates, and the reactants' complex and the deepest one where the potential binds them by over 34 kJ/mol, in one whole spin. That functional also gave the harmonic vibrations (by finite differences), the dipoles, the Mayer bond orders and the Hirshfeld charges, whose free atoms are spherical, spin-restricted Hartree–Fock ones.", "energies": "Single points on those structures in def2-TZVPD, with no counterpoise correction. ωB97M-V is the main method, and each molecule has the spin that is lowest in it. Open shells are unrestricted, and so is a singlet saddle, pair's complex or molecule with a partly filled d shell, where ωB97X-D3(BJ) finds that lower. Those states were tested for stability only in that functional, from which the others start. The d⁰ molecules of Cr, Ru and Os were tested too, unless a doubt says otherwise, but are taken as open shells only where all four functionals prefer that by 8 kJ/mol or more, since exact exchange favours it. Other singlet molecules are restricted and untested. r²SCAN has no exact exchange, and usually puts barriers too low. Spin–orbit coupling is left out, but for the levels of free O, OH and halogen atoms, which are from separate first-order PBE0 runs in our DFT code.", "thermal_terms": "Ideal gases at 1 bar, of rigid rotors with unscaled harmonic vibrations, each in one conformer. The entropy of modes under about 100 cm⁻¹ is damped by Grimme's formula. All the methods share these terms.", "rates": "Transition-state theory from the free reactants over each saddle, with Eckart's tunnelling. That is in series with their meeting, as hard spheres 5 Å across, and with the products' parting, by detailed balance with such a meeting (or for a single product, with its falling apart at kT/h). They're forward rates, in the limit of high pressure, with any complex in a steady state. An error of 10 kJ/mol changes one eightfold at 300 °C. The shared entropies' error can be tenfold too, and isn't in the spread."}, "known_errors": ["Against measurements on small molecules, ωB97M-V missed three of our five marks. Its reaction enthalpies are off by 7 kJ/mol on average (8%) in 27 cases with no transition metal, which passed, and by 20 (24%) in 14 with one, which missed. Its 16 rates of abstraction are off threefold on average, which passed. Its 12 other rates are off twentyfold, and their changes between like cases by 106%, which missed. The worst are its only two of transition metals: Ti(NMe2)4 with NH3 is ten million times too slow, for no known reason, and Fe(CO)4 with H2, which changes spin, 20,000 times too fast. Its 20 activation energies are off by 7 kJ/mol (42%), which missed. In that order CCSD(T), which lacks that Ti case, is off by 6%, 16%, elevenfold, eightfold and 21%. Four more cases have no calculated rate. Nearly all the rates are of silanes and germanes, and none is of Mo, W, Ru, Rh or Ir, nor of an exchange between centres, a silylation, an addition to an oxo or a transfer of O.", "In 47 random cases with a rate, most of them small, a separate search from other random starts gave one over ten times higher in 1 (2%), by 300,000 times, and over ten times lower in 2.", "DFT refines only the potential's lowest saddle for a stage, unless that fails. ", "No site's model was checked against a measurement on a surface. So a small difference between two sites may be chance."], "molecules": {"Hf(CH3O)3Cp": {"spin": "singlet", "reacting_bonds": ["Hf–C 2.51 Å, order 0.32; summed over that group's 5 donor atoms, 1.56"], "charges_e": ["Hf +0.73"], "dipole_D": 1.52, "symmetry_number": 1}, "HOSiH2OSiH2OH": {"spin": "singlet", "reacting_bonds": ["H–O 0.97 Å, order 0.93"], "dipole_D": 2.44, "symmetry_number": 1}, "Hf(OSiH2OSiH2OH)(CH3O)3": {"spin": "singlet", "reacting_bonds": ["Hf–O 2.00 Å, order 0.86"], "charges_e": ["Hf +0.84"], "dipole_D": 1.81, "symmetry_number": 1}, "CpH": {"spin": "singlet", "reacting_bonds": ["H–C 1.11 Å, order 0.92"], "dipole_D": 0.49, "symmetry_number": 2}}, "reaction_enthalpy_at_298_K_kJ_mol": {"ωB97M-V": -52.1, "PW6B95-D3(BJ)": -44.1, "PBE0-D3(BJ)": -44.9, "r²SCAN-D4": -53.7, "range": "9.6 kJ/mol, 20% of their mean size", "signs": "agree"}, "of_which_zero_point_kJ_mol": 1.2, "reaction_entropy_at_298_K_J_mol_K": -28.2, "ωB97M-V_reaction_free_energy_at_1_bar_kJ_mol": {"100 °C": -41.8, "200 °C": -39.3, "300 °C": -36.7, "400 °C": -34.2}, "paths": [{"whole_spin": "singlet", "tries": 224, "path": "The lowest found. A lower one may exist.", "stages": [{"saddle_between": "the reactants' complex and the products' complex, by descents on the potential, whose saddle is like this one", "imaginary_mode_cm-1": "1247i", "enthalpy_over_the_free_reactants_at_298_K_kJ_mol": {"ωB97M-V": -10.1, "PW6B95-D3(BJ)": -5.6, "PBE0-D3(BJ)": -12.4, "r²SCAN-D4": -26.3, "range": "20.7 kJ/mol, 152% of their mean size", "signs": "agree"}, "of_which_zero_point_kJ_mol": -7.3, "entropy_at_298_K_J_mol_K": -216.5, "parting": ["Hf–C 2.69 Å, order 0.28; summed over that group's 5 donor atoms, 0.51", "H–O 1.25 Å, order 0.36"], "forming": ["Hf–O 2.16 Å, order 0.53", "H–C 1.38 Å, order 0.49"], "other_bonds_between_the_two": ["Hf–O 2.39 Å, order 0.28"], "charge_on_the_first_reactants_atoms_e": 0.0, "structure_Å": "Hf 0.00 0.00 0.00; C -3.16 0.04 0.76; H -3.35 0.73 1.60; H -3.19 -1.00 1.15; H -3.98 0.15 0.03; O -1.93 0.32 0.16; C 0.57 -2.75 1.70; H -0.31 -3.35 1.98; H 1.30 -3.42 1.21; H 1.03 -2.36 2.63; O 0.21 -1.71 0.85; C 1.47 2.38 1.63; H 1.33 2.61 2.70; H 2.56 2.33 1.44; H 1.06 3.22 1.04; O 0.84 1.18 1.30; C 2.52 -0.08 -0.93; H 2.82 -0.09 0.12; C 2.44 1.09 -1.78; H 2.61 2.12 -1.45; C 2.15 0.67 -3.07; H 2.02 1.32 -3.94; C 1.98 -0.77 -3.06; H 2.00 -1.40 -3.95; C 2.33 -1.21 -1.73; H 2.33 -2.25 -1.39; O -0.41 -0.66 -2.02; H 0.66 -0.77 -2.65; Si -1.89 -0.50 -2.70; H -1.79 -0.90 -4.13; H -2.89 -1.33 -2.00; O -2.36 1.08 -2.68; Si -1.84 2.35 -1.81; H -1.66 3.48 -2.76; H -2.74 2.73 -0.71; O -0.31 2.05 -1.18; H 0.43 2.09 -1.81"}]}], "rates": {"°C": [100, 200, 300, 400], "log10_rate_constant_cm3_per_molecule_and_s": {"ωB97M-V": [-16.3, -16.4, -16.4, -16.4], "PW6B95-D3(BJ)": [-16.9, -16.9, -16.8, -16.8], "PBE0-D3(BJ)": [-16.0, -16.2, -16.2, -16.2], "r²SCAN-D4": [-14.0, -14.6, -15.0, -15.2], "range": [2.9, 2.3, 1.8, 1.6]}, "ωB97M-V_log10_chance_per_collision": [-6.7, -6.8, -6.9, -6.9], "ωB97M-V_limited_at_300_°C_by": "a saddle", "ωB97M-V_tunnelling_factor_at_the_highest_saddle": [1.0, 1.0, 1.0, 1.0]}, "doubts": ["Some of these results are doubtful; see the notes after them."], "notes_on_the_results": {"doubts": ["In the product the new group has bent back and binds the metal again (Hf–O 2.41 Å, order 0.27), which lowers its enthalpy and entropy. A surface may not allow that, unless it's by a neighbouring group of the site itself.", "The proton passes straight from the first OH. ", "The highest saddle is also held by another of the model's groups (Hf–O 2.39 Å, order 0.28). Unless that is a neighbouring group of the site itself, a surface may not offer it, so the saddle may lie too low."]}, "run_times": ["search over shapes, conformers and spins, with the learned potential OrbMol-v2, 2 runs (26 atoms): 126 to 138 s each on 16 vCPUs (AMD EPYC).", "ωB97X-D3(BJ) relaxations and vibrations, and single points in four functionals, in PySCF, 2 runs (26 atoms): 2,390 to 3,107 s each on 16 vCPUs (AMD EPYC, Intel Xeon).", "search over shapes, conformers and spins, with the learned potential OrbMol-v2, 2 runs (11 atoms): 20 to 36 s each on 4 vCPUs (AMD EPYC, Intel Xeon).", "ωB97X-D3(BJ) relaxations and vibrations, and single points in four functionals, in PySCF (11 atoms): 267 s on 8 vCPUs (AMD EPYC).", "ωB97X-D3(BJ) relaxations and vibrations, and single points in four functionals, in PySCF (11 atoms): 154 s on 4 vCPUs (AMD EPYC).", "search for a reaction's path, with the learned potential OrbMol-v2, 2 runs (37 atoms): 1,449 to 3,129 s each on 16 vCPUs (AMD EPYC, Intel Xeon).", "ωB97X-D3(BJ) saddle search and vibrations, and single points in four functionals, in PySCF (37 atoms): 7,626 s on 32 vCPUs (Intel Xeon).", "ωB97X-D3(BJ) relaxation of a complex, in PySCF (37 atoms): 3,612 s on 32 vCPUs (AMD EPYC)."]}